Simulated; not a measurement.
{"material": "amorphous Ge₃₀Sb₉Se₃₁.₇Te₂₉.₃", "family": "chalcogenide glasses", "design": {"Ge": 30, "As": 0, "Sb": 9, "Si": 0, "Ga": 0, "chalcogens": {"Se": 52, "Te": 48}}, "nominal_atomic_percent": {"Ge": 30, "Sb": 9, "Se": 31.72, "Te": 29.28}, "method": "One small cell of this glass, which a learned potential quenched from the melt. r²SCAN-D3 in the DFT code relaxed the atoms without spin, in a cell whose volume the potential had set, and HSE06 was run on the result. A gap lies between a cell's highest filled and lowest empty levels at Γ. The gap without tail states leaves about four orbitals per hundred atoms out of each band. The formation energy is from the elements' crystals, with no correction. The quench is many orders of magnitude faster than any real melt's, and the glass has no hydrogen or pores, so a deposited film may be denser or lighter. This composition may crystallise or unmix when it is really melted. In tests r²SCAN-D3 lowered the potential's resting cells by 20 to 75 meV/atom, so the potential's structures are approximate.", "check_against_measurements": "None of these values has been checked against measurements.", "atoms_in_the_cell": {"Ge": 24, "Sb": 8, "Se": 26, "Te": 24}, "shows_crystalline_order": false, "formation_energy_ev_per_atom": -0.077, "r2scan_gap_ev": 0.675, "r2scan_gap_without_tail_states_ev": 1.261, "hse06_gap_ev": 0.974, "hse06_gap_without_tail_states_ev": 1.624, "relaxation": {"converged": true, "steps": 15, "energy_change_ev": -2.433, "largest_force_left_ev_per_angstrom": 0.037}, "structure_from_the_learned_potential": {"cubic_cell_side_angstrom": 13.792, "positions_angstrom": {"Ge": [[10.861, 5.018, 9.912], [2.272, 9.972, 2.373], [2.272, 6.351, 2.23], [5.847, 0.433, 1.155], [1.6, 9.478, 10.215], [2.683, 13.499, 12.932], [8.954, 11.421, 4.08], [13.219, 2.53, 7.141], [4.36, 6.923, 9.066], [13.109, 10.85, 8.386], [0.077, 4.092, 3.752], [0.915, 10.494, 5.442], [3.528, 2.98, 0.68], [10.502, 13.736, 0.854], [8.047, 6.006, 8.396], [5.686, 9.803, 4.715], [3.039, 8.637, 12.967], [5.678, 12.42, 7.094], [9.233, 7.913, 11.847], [13.603, 8.329, 4.571], [5.556, 0.448, 10.373], [7.985, 9.414, 1.573], [10.088, 3.865, 6.329], [5.771, 5.791, 5.759]], "Sb": [[12.755, 2.258, 13.007], [11.488, 5.95, 13.724], [11.902, 0.947, 4.021], [10.503, 7.495, 2.897], [12.234, 12.122, 11.808], [4.863, 2.958, 11.111], [8.805, 12.275, 8.021], [4.421, 2.652, 4.304]], "Se": [[3.6, 10.561, 0.496], [8.815, 3.757, 8.669], [1.244, 11.825, 3.389], [6.445, 1.349, 3.434], [3.596, 6.531, 0.015], [4.359, 7.464, 6.76], [11.172, 10.783, 9.762], [7.514, 13.597, 6.151], [7.862, 7.405, 2.807], [11.304, 8.11, 5.283], [4.984, 12.794, 12.154], [11.29, 8.422, 12.915], [6.292, 5.944, 10.02], [6.726, 10.725, 8.376], [12.812, 11.833, 6.279], [0.883, 4.231, 1.526], [3.587, 8.638, 3.802], [3.317, 0.579, 1.508], [0.746, 8.815, 12.338], [4.249, 13.766, 8.427], [6.746, 11.172, 2.667], [9.433, 13.752, 3.029], [4.274, 11.704, 5.386], [8.001, 6.582, 6.081], [2.562, 2.268, 12.225], [10.268, 10.083, 2.188]], "Te": [[0.262, 8.4, 8.24], [3.032, 3.217, 8.282], [10.02, 2.326, 13.724], [1.07, 6.057, 5.196], [13.139, 13.676, 0.929], [13.16, 5.176, 11.609], [7.193, 9.214, 12.888], [9.601, 12.037, 12.956], [11.258, 3.741, 3.464], [0.567, 1.821, 9.348], [11.813, 0.923, 10.582], [5.771, 3.355, 6.769], [6.261, 2.871, 13.649], [0.164, 8.338, 1.885], [4.222, 9.165, 10.528], [8.986, 5.37, 12.463], [12.345, 5.03, 7.462], [1.19, 12.031, 9.847], [2.196, 5.542, 9.504], [8.145, 0.341, 10.07], [0.948, 1.912, 5.02], [5.095, 5.207, 3.281], [10.939, 1.228, 6.754], [9.956, 7.61, 9.229]]}}, "structure_relaxed_by_dft": {"cubic_cell_side_angstrom": 13.792, "positions_angstrom": {"Ge": [[10.846, 4.568, 10.177], [2.189, 9.93, 2.293], [2.415, 6.257, 2.124], [5.933, 0.242, 0.977], [1.593, 9.081, 9.609], [2.533, 13.643, 12.79], [9.049, 11.53, 4.085], [13.111, 2.417, 7.357], [4.451, 7.149, 9.287], [12.833, 10.754, 8.221], [0.131, 4.03, 3.783], [1.08, 10.443, 5.621], [3.831, 2.823, 0.806], [10.606, 0.013, 0.82], [8.094, 5.915, 8.631], [5.525, 9.948, 4.717], [2.92, 8.651, 12.709], [5.555, 12.593, 6.839], [9.183, 7.768, 12.167], [0.015, 8.19, 4.647], [5.354, 0.563, 10.17], [8.042, 9.591, 1.574], [9.669, 3.519, 6.559], [5.857, 5.757, 5.924]], "Sb": [[12.909, 2.315, 13.112], [11.705, 6.018, 0.05], [11.982, 0.78, 4.109], [10.616, 7.753, 2.808], [12.602, 11.988, 11.69], [4.842, 3.083, 10.967], [8.615, 12.402, 8.03], [4.476, 2.881, 4.047]], "Se": [[3.218, 10.653, 0.278], [8.41, 3.582, 8.798], [1.178, 11.672, 3.449], [6.435, 1.562, 3.083], [3.644, 6.644, 13.684], [4.32, 7.369, 6.897], [11.054, 11.035, 9.816], [7.506, 13.76, 6.066], [8.019, 7.648, 2.966], [11.433, 7.842, 5.208], [4.688, 12.851, 11.883], [11.312, 8.489, 12.995], [6.401, 6.177, 10.269], [6.559, 10.775, 7.991], [12.637, 11.568, 5.997], [0.946, 4.09, 1.568], [3.714, 8.651, 3.564], [3.416, 0.378, 1.352], [0.691, 8.576, 11.911], [4.134, 0.152, 8.15], [6.829, 11.287, 2.769], [9.469, 0.024, 2.956], [4.15, 11.975, 5.104], [7.984, 6.762, 6.426], [2.67, 2.471, 12.314], [10.343, 10.319, 2.118]], "Te": [[13.34, 8.223, 8.043], [2.872, 3.7, 8.269], [10.081, 2.403, 13.627], [1.2, 5.872, 5.255], [13.119, 13.705, 1.35], [13.179, 4.967, 11.664], [7.137, 9.309, 12.884], [9.853, 12.054, 12.93], [11.364, 3.531, 3.607], [0.86, 2.026, 9.427], [12.081, 0.831, 10.749], [5.934, 3.237, 6.508], [6.371, 2.666, 13.359], [0.243, 8.163, 1.848], [4.431, 9.452, 10.626], [8.986, 5.433, 13.267], [12.02, 4.792, 7.558], [1.083, 11.802, 9.426], [2.212, 5.918, 9.845], [7.944, 0.229, 10.22], [0.874, 1.906, 5.238], [5.336, 5.5, 3.388], [10.906, 1.027, 7.049], [10.124, 7.308, 9.649]]}}, "run_times": ["a learned potential's quench at 0.5 K/ps in LAMMPS, 4 melts to a run, 4 runs (400 atoms): 5,819 to 9,123 s each on 4 vCPUs (AMD EPYC).", "a learned potential's quench of 6 small cells in LAMMPS (83 atoms): 217 s on 4 vCPUs (AMD EPYC).", "r²SCAN-D3 relaxation, 6 runs (77 to 83 atoms): 129 to 403 s each on 16 vCPUs (AMD EPYC, Intel Xeon).", "r²SCAN-D3 single point, 6 runs (77 to 83 atoms): 10 to 34 s each on 16 vCPUs (AMD EPYC, Intel Xeon).", "HSE06 single point, 6 runs (77 to 83 atoms): 33 to 64 s each on 16 vCPUs (AMD EPYC, Intel Xeon)."]}